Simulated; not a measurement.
{"property": "ideal strength in uniaxial strain", "host": "LiTaO3", "host_structure": "LiNbO3-type", "load": "uniaxial strain normal to (1 0 -1 0)", "series": ["Ideal strengths of LiNbO3-type LiTaO3", "The ideal strength of LiNbO3-type crystals in uniaxial strain normal to (1 0 -1 0)"], "definition": "The crystal is stretched along z, the normal to (1 0 -1 0), with that plane's lattice held, as in a film on a rigid substrate. Its atoms relax, and its planes may slide. The x axis is along [-1 2 -1 0]. The ideal strength is the first peak of the true stress against the engineering strain, along a path that keeps the cell's periodicity and the symmetry that the load leaves. It is an upper bound for a crystal with no defects, and real ones usually fail far below it.", "method": "r²SCAN, PBEsol and RPBE each relaxed the crystal and followed its own path, in VASP 6.6.1 (a patched build), in a cell of 10 atoms with 200 k-points and Gaussian smearing of 0.07 eV. All values are from plane waves to 600 eV and the PAW datasets Li_sv_GW, Ta_sv_GW and O_GW_new. Stresses were corrected for the basis's Pulay stress. An optimiser of ours relaxed whatever the load's symmetry leaves free, until what was left should change the stress by about 1% or 0.02 GPa, though a point, even the peak, can be some 6% high where the crystal is about to give way. The highest point was then nudged, within that symmetry, and relaxed again more tightly. A fall of under 2% or 0.03 GPa isn't counted as a peak. The peak is the highest calculated point, so its strain can be off by half a step, and its stress can be about 2% low. HSE06 is a single point at r²SCAN's peak, on 27 k-points. Its stress is the slope of its energy along that path, with r²SCAN's change to the finer mesh added, so it only estimates its own peak. The runs had no spin. r²SCAN's path was tested near its highest stress, and further back if it was unstable there. The test took the phonons by finite displacements (Phonopy), at the 2 wavevectors of a supercell of 20 atoms with 32 k-points, and long waves in every direction from the elastic constants under that stress. It misses instabilities at other wavevectors, and any that has healed by that strain. Wavevectors are in the conventional cell's reciprocal vectors. Gaps are those on the k-mesh. There is no spin–orbit coupling, zero-point motion or temperature.", "known_errors": "Values of this sort haven't been checked against measurements. In a sample of cases, a finer k-mesh with less smearing moved most peaks by under 1%, but several metals' by up to 7%. Where a curve pauses, the mesh can also decide whether that pause counts as the first peak, and so change the value severalfold. Single points in a second code, our DFT code, on the same structures gave most peak stresses within 2%, and all over 1 GPa within 6%. Where PBEsol's peak was estimated in the same way as HSE06's, as a test, it missed that functional's own by 1% at the median, but by over 10% in a few cases.", "peak_stress_GPa": {"r2SCAN": 13.2, "PBEsol": 12.6, "RPBE": 6.82, "HSE06": 11.0}, "agreement": "The methods span 6.38 GPa, or 59% of their mean size.", "strain_at_the_peak_percent": {"r2SCAN": 9.0, "PBEsol": 8.2, "RPBE": 6.0}, "how_the_path_ends": {"r2SCAN, PBEsol and RPBE": "The stress passes through a smooth peak."}, "earlier_instability": "In r²SCAN no tested phonon or long wave is clearly unstable at a strain of 7.5%, where the stress is 97% of its highest.", "peak_stress_over_modulus_under_this_load_r2SCAN": 0.053, "unstrained_crystal": {"space_group": "R3c (161)", "conventional_cell_to_which_the_indices_refer": {"r2SCAN": {"a_ang": 5.136, "c_ang": 13.798, "gamma": 120.0}, "PBEsol": {"a_ang": 5.143, "c_ang": 13.776, "gamma": 120.0}, "RPBE": {"a_ang": 5.247, "c_ang": 14.043, "gamma": 120.0}}, "modulus_under_this_load_from_the_elastic_constants_r2SCAN_GPa": 248, "the_same_from_a_parabola_through_the_path's_first_three_points_r2SCAN_GPa": 246, "structure_r2SCAN": {"cell_ang": [[0.0, 4.599, 2.965], [2.568, 4.599, -1.483], [-2.568, 4.599, -1.483]], "atoms_ang": ["Li 0.000 3.855 0.000", "Li 0.000 10.754 0.000", "Ta 0.000 -0.057 0.000", "Ta 0.000 6.842 0.000", "O -0.922 5.500 -1.274", "O -0.642 5.500 1.436", "O 1.565 5.500 -0.162", "O 0.642 7.799 -1.529", "O 1.003 7.799 1.321", "O -1.646 7.799 0.208"]}}, "path_r2SCAN": {"columns": ["strain_percent", "stress_GPa", "energy_meV_per_atom", "volume_change_percent", "the_Li–O_bond_that_stretches_most_ang", "gap_eV"], "rows": ["0.0 | -0.01 | 0.0 | 0.0 | 2.034 | 4.34", "1.2 | 2.8 | 0.9 | 1.2 | 2.059 | 4.28", "3.0 | 6.45 | 6.2 | 3.0 | 2.101 | 4.19", "6.0 | 11.1 | 23.5 | 6.0 | 2.201 | 4.04", "7.5 | 12.7 | 35.2 | 7.5 | 2.287 | 3.96", "8.1 | 13.0 | 40.0 | 8.1 | 2.357 | 3.91", "8.6 | 13.1 | 44.9 | 8.6 | 2.422 | 3.88", "9.0 | 13.2 | 48.1 | 9.0 | 2.46 | 3.87", "9.4 | 13.0 | 51.4 | 9.4 | 2.516 | 3.86", "9.8 | 12.9 | 54.6 | 9.8 | 2.56 | 3.84", "10.5 | 12.7 | 60.9 | 10.5 | 2.636 | 3.83", "12.0 | 12.3 | 73.1 | 12.0 | 2.786 | 3.78"]}, "tests_of_stability_r2SCAN": {"columns": ["strain_percent", "lowest_phonon", "stiffness_of_the_softest_long_wave_GPa"], "rows": ["7.5 | 2.24 THz at q = (0.5, 0, -1) | 25.6"]}, "path_PBEsol_strain_percent_and_stress_GPa": "0.0 0.02; 1.2 2.71; 3.0 6.29; 6.0 10.8; 7.5 12.3; 8.2 12.6; 9.0 12.5; 9.4 12.3; 9.8 12.2; 10.5 11.9; 12.0 11.3", "path_RPBE_strain_percent_and_stress_GPa": "0.0 -0.03; 1.2 2.23; 3.0 4.95; 4.5 6.43; 5.2 6.68; 5.6 6.78; 6.0 6.82; 6.4 6.77; 6.8 6.65; 7.5 6.52; 9.0 6.14", "at_the_highest_stress_r2SCAN": {"space_group": "Cc (9)", "stresses_xx_yy_zz_yz_xz_xy_GPa_tension_positive": [2.32, 3.75, 13.2, -0.01, 0.0, 0.0], "bonds_in_the_cell_with_their_lengths_unstrained_and_here_ang": ["2 Li–O: 2.03 to 2.46", "2 Ta–O: 2.07 to 2.31", "2 Li–O: 2.03 to 2.20", "2 Li–O: 2.28 to 2.42", "2 Ta–O: 1.92 to 1.97", "2 Li–O: 2.03 to 2.08", "2 Ta–O: 1.92 to 1.94", "2 Ta–O: 2.07 to 2.03", "2 Ta–O: 2.07 to 2.02", "4 Li–O: 2.28 to 2.21", "2 Ta–O: 1.92 to 1.86"], "structure": {"cell_ang": [[0.0, 4.525, 3.232], [2.568, 4.636, -1.616], [-2.568, 4.636, -1.616]], "atoms_ang": ["Li -0.034 3.882 -0.093", "Li 0.034 10.780 -0.093", "Ta -0.051 -0.041 -0.091", "Ta 0.051 6.857 -0.091", "O -0.991 5.524 -1.212", "O -0.571 5.471 1.654", "O 1.505 5.462 -0.259", "O 0.571 7.845 -1.577", "O 1.063 7.724 1.357", "O -1.577 7.786 0.404"]}}, "gaps_there_on_HSE06's_mesh_eV": {"HSE06": 4.88, "r2SCAN": 3.87}, "run_times": ["r²SCAN relaxation of the crystal, in VASP (10 atoms): 512 s on 32 vCPUs (AMD EPYC).", "r²SCAN relaxations along the path, in VASP, 3 runs (10 atoms): 1,512 to 1,637 s each on 32 vCPUs (AMD EPYC, Intel Xeon).", "HSE06 single point at the peak, in VASP (10 atoms): 650 s on 32 vCPUs (AMD EPYC).", "r²SCAN single point at the peak, in VASP (10 atoms): 60 s on 32 vCPUs (AMD EPYC).", "r²SCAN phonons and stiffness of the unstrained crystal, in VASP (20 atoms): 1,441 s on 32 vCPUs (AMD EPYC).", "r²SCAN phonons and stiffness of the strained crystal, in VASP (20 atoms): 3,815 s on 32 vCPUs (AMD EPYC).", "PBEsol relaxation of the crystal, in VASP (10 atoms): 180 s on 32 vCPUs (AMD EPYC).", "PBEsol relaxations along the path, in VASP, 2 runs (10 atoms): 1,036 to 1,351 s each on 32 vCPUs (AMD EPYC).", "RPBE relaxation of the crystal, in VASP (10 atoms): 203 s on 32 vCPUs (AMD EPYC).", "RPBE relaxations along the path, in VASP, 2 runs (10 atoms): 506 to 1,217 s each on 32 vCPUs (AMD EPYC)."]}